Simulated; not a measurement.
{"property": "wetting of a surface by a metal: the energies of its first pseudomorphic layers", "metal": "Ru", "substrate": "V(100)", "series": ["Whole layers on V(100), by the metal", "Whole layers of Ru, by the substrate"], "slab": "The slab was cut from the bulk crystal, and its lowest 2 atoms are held. Its cell has 10 atoms.", "method": "Plane-wave PAW DFT, with a dipole correction, a 16×16 k-mesh shifted off Γ and 0.15 eV of Gaussian smearing, from which the energies are extrapolated to none. r²SCAN+rVV10 (cutoff 450 eV) chose the structures. PBEsol (420 eV), rev-vdW-DF2 (420 eV) and RPBE (420 eV) relaxed those again wherever they give a value, with no wider search. Each of these has its own lattice constant. In the DFT code each final energy had a search for lower electronic states with collinear spins, which doesn't try every magnetic order. There is no spin–orbit, zero-point or thermal term, and no vibrations were calculated. The free atom is in each method's lowest state, which needn't be the real atom's.", "search": "Each layer has one atom in the face's smallest cell. It was relaxed from each deep hollow of the best stack so far. Each method then relaxed the best again from a shifted start with no symmetry, while the other places may be saddles. The buried layer began as the first, with its atom and the substrate's top one swapped. The face's smallest cell allows nothing with a longer period, such as a slightly denser or looser layer, a dislocation, a ripple, or an alloy or antiferromagnetic order within a layer, any of which could lie lower. The clean face is unreconstructed too, which favours wetting where the real one reconstructs.", "definitions": "A layer's energy is the best stack's with it less the best without it, for each atom, over the unstrained bulk metal. If the first is negative, a whole layer is lower than large islands on this bare surface, so the metal wets it in equilibrium. If it's positive, this pseudomorphic layer alone doesn't wet.", "known_errors": "This method missed our own mark against measurements. In r²SCAN+rVV10 the first layer's sign gave the observed growth in 29 of 35 pairs, and wrongly said 'wets' in 1 and 'does not wet' in 5, while guessing that metals alone are wetted gets 29. Most of the latter misses are cobalt's. Real growth needn't be in equilibrium, and no nitride or carbide was among those pairs. On twelve of their own faces, metals' layers, which should be zero, were within 0.04 eV of it (about 1% of their cohesive energies). The smallest cell can hold a layer that isn't stable. Growing a stack layer by layer can miss a lower one. ", "doubts": ["Some of these results are doubtful; see the notes after them."], "layers'_energies_over_the_bulk_metal_eV": {"layer 1": {"r²SCAN+rVV10": -0.78, "PBEsol": -0.67, "rev-vdW-DF2": -0.71, "RPBE": -0.76}, "layer 2": {"r²SCAN+rVV10": 1.05, "PBEsol": 1.08, "rev-vdW-DF2": 1.05, "RPBE": 1.01}, "layer 3": {"r²SCAN+rVV10": 0.18, "PBEsol": 0.24, "rev-vdW-DF2": 0.2, "RPBE": 0.19}}, "agreement_on_the_sign": {"layer 1": "all 4 methods agree", "layer 2": "all 4 methods agree", "layer 3": "all 4 methods agree"}, "first_layer's_change_of_the_surface_energy_J_per_m2": {"r²SCAN+rVV10": -1.41, "PBEsol": -1.22, "rev-vdW-DF2": -1.28, "RPBE": -1.33}, "first_layer's_binding_against_free_atoms_eV": {"r²SCAN+rVV10": 7.45, "PBEsol": 8.44, "rev-vdW-DF2": 7.87, "RPBE": 6.73}, "first_layer_buried_under_the_substrate's_top_layer_over_lying_on_it_eV": {"r²SCAN+rVV10": -0.21, "PBEsol": 0.06, "rev-vdW-DF2": 0.09, "RPBE": 0.05}, "free_atom's_unpaired_electrons": {"r²SCAN+rVV10": 4.0, "PBEsol": 4.0, "rev-vdW-DF2": 4.0, "RPBE": 4.0}, "bulk_metal_cohesive_energy_eV": {"r²SCAN+rVV10": 6.67, "PBEsol": 7.77, "rev-vdW-DF2": 7.16, "RPBE": 5.98}, "in_r²SCAN+rVV10": {"surface_cell_ang": [[2.975, 0.0], [0.0, 2.975]], "bulk_metal": "hcp, with a = 2.697 Å and c = 4.253 Å", "principal_strains_of_the_layers_percent": {"against bcc (100) at the same volume per atom": [-0.6, -0.6]}, "clean_slab": {"work_function_eV": 3.85}, "with 1 layer": {"neighbours_beneath_from_the_first_layer_up": ["4 V at 2.45 Å and 1 V at 2.84 Å, and straight above V at a depth of 2.84 Å"], "bader_charges_from_the_first_layer_up_e": [-0.86], "Hirshfeld_moments_from_the_first_layer_up_muB": [-0.01], "top_layer's_d_band_centre_within_-10_to_8_eV_of_the_Fermi_level_eV": -1.38, "work_function_eV": 4.11, "atoms_ang": ["V 0.000 0.000 2.000", "V 1.488 1.488 3.488", "V 0.000 0.000 4.962", "V 1.488 1.488 6.480", "V 0.000 0.000 7.950", "V 1.488 1.488 9.431", "V 0.001 0.000 10.940", "V 1.490 1.488 12.424", "V 0.003 0.000 13.837", "V 1.490 1.488 15.420", "Ru 2.978 2.975 16.679"]}, "with 2 layers": {"neighbours_beneath_from_the_first_layer_up": ["4 V at 2.55 Å and 1 V at 2.91 Å, and straight above V at a depth of 2.91 Å", "4 Ru at 2.63 Å and 1 V at 3.03 Å, and straight above V at a depth of 3.03 Å"], "bader_charges_from_the_first_layer_up_e": [-0.63, -0.07], "Hirshfeld_moments_from_the_first_layer_up_muB": [0.26, 1.48], "top_layer's_d_band_centre_within_-10_to_8_eV_of_the_Fermi_level_eV": -1.2, "work_function_eV": 4.75, "atoms_ang": ["V 0.000 0.000 2.000", "V 1.488 1.488 3.488", "V 0.004 0.000 4.964", "V 1.498 1.488 6.479", "V 0.018 0.000 7.948", "V 1.513 1.488 9.437", "V 0.030 0.000 10.926", "V 1.520 1.488 12.412", "V 0.033 0.000 13.902", "V 1.520 1.488 15.363", "Ru 3.007 2.975 16.812", "Ru 4.495 4.463 18.394"]}, "with 3 layers": {"neighbours_beneath_from_the_first_layer_up": ["4 V at 2.50 Å and 1 V at 2.89 Å, and straight above V at a depth of 2.89 Å", "4 Ru at 2.82 Å and 1 V at 3.23 Å, and straight above V at a depth of 3.23 Å", "4 Ru at 2.52 Å, and straight above Ru at a depth of 3.28 Å"], "bader_charges_from_the_first_layer_up_e": [-0.78, 0.0, -0.02], "Hirshfeld_moments_from_the_first_layer_up_muB": [0.1, 0.66, 1.12], "top_layer's_d_band_centre_within_-10_to_8_eV_of_the_Fermi_level_eV": -1.45, "work_function_eV": 4.59, "atoms_ang": ["V 0.000 0.000 2.000", "V 1.488 1.488 3.488", "V 0.006 0.000 4.961", "V 1.504 1.488 6.480", "V 0.028 0.000 7.951", "V 1.526 1.488 9.430", "V 0.046 0.000 10.935", "V 1.538 1.488 12.418", "V 0.053 0.000 13.859", "V 1.541 1.488 15.401", "Ru 3.028 2.975 16.747", "Ru 4.515 4.463 18.627", "Ru 6.003 5.950 20.023"]}, "with the buried layer": {"top_atoms_ang": ["V 1.491 1.488 12.404", "V 0.004 0.000 13.874", "Ru 1.492 1.488 15.402", "V 2.979 2.975 16.877"]}}, "notes_on_the_results": {"doubts": ["The clean slab is magnetic in r²SCAN+rVV10 and RPBE, which may be an artefact, and the energies there include whatever of that magnetism the metal quenches."]}, "run_times": ["r²SCAN+rVV10 relaxation of a bulk metal in the DFT code, 2 runs (1 to 2 atoms): 10 to 12 s each on 8 vCPUs (AMD EPYC).", "r²SCAN+rVV10 relaxation of a clean slab (10 atoms): 377 s on 16 vCPUs (AMD EPYC).", "r²SCAN+rVV10 relaxation of whole layers, with the search for lower states, in the DFT code, 4 runs (11 to 13 atoms): 275 to 384 s each on 8 vCPUs (AMD EPYC).", "r²SCAN+rVV10 relaxation of whole layers from a shifted start, with no symmetry, in the DFT code, 8 runs (11 to 13 atoms): 184 to 496 s each on 8 vCPUs (AMD EPYC).", "PBEsol relaxation of a bulk metal in the DFT code, 2 runs (1 to 2 atoms): 8 to 11 s each on 8 vCPUs (AMD EPYC).", "PBEsol relaxation of a clean slab (10 atoms): 21 s on 16 vCPUs (AMD EPYC).", "PBEsol relaxation of whole layers, with the search for lower states, in the DFT code, 4 runs (11 to 13 atoms): 130 to 220 s each on 8 vCPUs (AMD EPYC).", "PBEsol relaxation of whole layers from a shifted start, with no symmetry, in the DFT code, 4 runs (11 to 13 atoms): 65 to 266 s each on 8 vCPUs (AMD EPYC).", "rev-vdW-DF2 relaxation of a bulk metal in the DFT code, 2 runs (1 to 2 atoms): 9 to 11 s each on 8 vCPUs (AMD EPYC).", "rev-vdW-DF2 relaxation of a clean slab (10 atoms): 24 s on 16 vCPUs (AMD EPYC).", "rev-vdW-DF2 relaxation of whole layers, with the search for lower states, in the DFT code, 4 runs (11 to 13 atoms): 94 to 187 s each on 8 vCPUs (AMD EPYC).", "rev-vdW-DF2 relaxation of whole layers from a shifted start, with no symmetry, in the DFT code, 4 runs (11 to 13 atoms): 66 to 343 s each on 8 vCPUs (AMD EPYC, Intel Xeon).", "RPBE relaxation of a bulk metal in the DFT code, 2 runs (1 to 2 atoms): 8 to 10 s each on 8 vCPUs (AMD EPYC).", "RPBE relaxation of a clean slab (10 atoms): 34 s on 16 vCPUs (AMD EPYC).", "RPBE relaxation of whole layers, with the search for lower states, in the DFT code, 4 runs (11 to 13 atoms): 169 to 300 s each on 8 vCPUs (AMD EPYC).", "RPBE relaxation of whole layers from a shifted start, with no symmetry, in the DFT code, 4 runs (11 to 13 atoms): 129 to 291 s each on 8 vCPUs (AMD EPYC, Intel Xeon).", "r²SCAN+rVV10 single point of a clean slab, with the search for lower states, in the DFT code (10 atoms): 123 s on 16 vCPUs (AMD EPYC).", "r²SCAN+rVV10 states of a free atom in the DFT code (1 atoms): 40 s on 8 vCPUs (AMD EPYC).", "PBEsol single point of a clean slab, with the search for lower states, in the DFT code (10 atoms): 49 s on 16 vCPUs (AMD EPYC).", "PBEsol states of a free atom in the DFT code (1 atoms): 14 s on 8 vCPUs (AMD EPYC).", "rev-vdW-DF2 single point of a clean slab, with the search for lower states, in the DFT code (10 atoms): 58 s on 16 vCPUs (AMD EPYC).", "rev-vdW-DF2 states of a free atom in the DFT code (1 atoms): 24 s on 8 vCPUs (AMD EPYC).", "RPBE single point of a clean slab, with the search for lower states, in the DFT code (10 atoms): 94 s on 16 vCPUs (AMD EPYC).", "RPBE states of a free atom in the DFT code (1 atoms): 16 s on 8 vCPUs (AMD EPYC)."]}